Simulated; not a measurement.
{"series": "Adsorption of Si2H6 on β-Ga₂O₃(010)", "what_changes": "how the surface is ended", "about": "These values are gathered from the members' own records, and the series may have further members that aren't given here. A pair of members is compared in the methods that have both. The methods disagree on it if two put it in opposite orders, each by more than any stated margin, and it's otherwise too close to tell if one is within that margin. Signs are counted likewise. A percentage is null where the mean size is within the margin. Agreement between methods doesn't show that they're right.", "quantities": [{"quantity": "adsorption energy, in eV", "methods_and_checks": ["Plane-wave PAW DFT, with one adsorbate in a periodic slab's cell. A learned potential proposed the poses, r²SCAN+rVV10 relaxed the best, and the other functionals took its lowest structure, which they relaxed again on metals and left as it was elsewhere, so another form may be lower in them. Each value is for the lowest structure found in which the adsorbate stays whole, counted from the clean slab and the free adsorbate, and is negative for binding. A member that reacted in every start, or in effect in its lowest structure, is missing. Reactions weren't searched for and no barrier was calculated, so a member with no remark on a lower product may be only metastable too. Members can also differ in their cell, as each one's coverage shows, and unlike surfaces in their slab's thickness and in how fully they're ended."], "members": [{"member": "bare β-Ga₂O₃(010)", "note": "0.7 per nm²; H partly bonded to the surface's Ga at 1.88 Å; counted from a metastable form of the clean slab; the search also met a lower product of a reaction, at -2.73 eV in r²SCAN+rVV10; its class is unchecked against measurements", "r²SCAN+rVV10": -1.08, "rev-vdW-DF2": -0.88, "RPBE-D3": -0.76, "HSE06-D3": -1.14, "ωB97M-V": -1.05}, {"member": "fluorinated β-Ga₂O₃(010), with 2.9 terminal F and 8.7 bridging F per nm²", "note": "0.7 per nm²; H bonded to the surface's Ga at 1.80 Å; counted from a metastable form of the clean slab; the search also met a lower product of a reaction, at -1.11 eV in r²SCAN+rVV10; its class is unchecked against measurements", "r²SCAN+rVV10": -0.93, "rev-vdW-DF2": -0.77, "RPBE-D3": -0.62, "HSE06-D3": -0.9, "ωB97M-V": -0.88}, {"member": "hydroxylated β-Ga₂O₃(010), with 5.8 terminal OH and 5.8 bridging OH per nm²", "note": "0.7 per nm²; no bond to the surface; counted from a metastable form of the clean slab; its class is unchecked against measurements", "r²SCAN+rVV10": -0.5, "rev-vdW-DF2": -0.41, "RPBE-D3": -0.41, "HSE06-D3": -0.56, "ωB97M-V": -0.55}], "agreement": {"margin": 0.05, "all methods": {"on_each_member's_sign": {"agree": 3, "disagree": 0}, "on_each_pair's_order": {"agree": 3, "disagree": 0}}, "rev-vdW-DF2 against r²SCAN+rVV10": {"on_each_member's_sign": {"agree": 3, "disagree": 0}, "on_each_pair's_order": {"agree": 3, "disagree": 0}, "mean_difference": 0.15, "mean_absolute_difference_as_percent_of_the_mean_size": 17.9, "mean_absolute_difference_in_changes_between_members_as_percent_of_their_mean_size": 19.0}, "RPBE-D3 against r²SCAN+rVV10": {"on_each_member's_sign": {"agree": 3, "disagree": 0}, "on_each_pair's_order": {"agree": 3, "disagree": 0}, "mean_difference": 0.24, "mean_absolute_difference_as_percent_of_the_mean_size": 28.7, "mean_absolute_difference_in_changes_between_members_as_percent_of_their_mean_size": 39.7}, "HSE06-D3 against r²SCAN+rVV10": {"on_each_member's_sign": {"agree": 3, "disagree": 0}, "on_each_pair's_order": {"agree": 3, "disagree": 0}, "mean_difference": -0.03, "mean_absolute_difference_as_percent_of_the_mean_size": 6.0, "mean_absolute_difference_in_changes_between_members_as_percent_of_their_mean_size": 15.5}, "ωB97M-V against r²SCAN+rVV10": {"on_each_member's_sign": {"agree": 3, "disagree": 0}, "on_each_pair's_order": {"agree": 3, "disagree": 0}, "mean_difference": 0.01, "mean_absolute_difference_as_percent_of_the_mean_size": 5.2, "mean_absolute_difference_in_changes_between_members_as_percent_of_their_mean_size": 17.2}}}]}